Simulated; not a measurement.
{"material": "R-3c Al₂O₃(0001) on P-3m1 SnS₂(0001)", "family": "junctions of semiconductors and insulators", "design": {"substrate": "SnS2", "film": "Al2O3", "fit": 1}, "method": "One abrupt interface between two stoichiometric slabs in vacuum, at 0 K, with the film strained to the substrate. Indices are on the axes of each space group's standard setting. Each crystal was relaxed beforehand in r²SCAN+rVV10 in VASP. The learned potential PET-MAD ranked its faces and endings, and with D3 chose the arrangement, and but for magnetic metals and some other magnets set the film's thinning and inner displacements and each slab's far face, which DFT holds as they are. r²SCAN+rVV10 in our DFT code (PAW, 480 eV, dipole correction) relaxed up to 6 Å on each side of the interface, and the same atoms of each slab alone, for up to three pairs of endings. The values are those of the pair with the highest work of separation less the cost of its two cuts, which is the potential's less what the bare slabs gain in DFT. Band edges are those of the unstrained bulk crystals in HSE06, plus any spin–orbit shift from r²SCAN in VASP, lined up by the atoms' potentials in each slab's middle, and followed to the interface along any field there.", "check_against_measurements": {"summary": "The valence offsets were compared with published measurements on 103 pairs, whatever face was measured, and the conduction offsets on 40, many of them derived from measured gaps. They were 0.91 and 0.93 eV off (root mean square). Half of the valence offsets were within 0.38 eV, but 19 missed by over 1 eV, and the worst by 3.9 eV. Sorted afterwards, those with a face that is said to be made neutral by a partly filled plane, or with a warning of a field, did no better than predicting no change, and those with a gap of over 6 eV were about 1.2 eV off. The work and the dipole are unchecked. About a fifth of the library was added after this comparison: most of its magnets, ordered alloys and semimetals, every crystal of over 24 atoms, and those with Pr, Nd or a noble gas.", "properties": {"valence offset": {"bar": "missed, with a mean error in a change of 0.92 eV, against a bar of 0.35 and 1.76 for predicting no change", "least_change_taken_as_resolved": "0.95 eV"}, "conduction offset": {"bar": "missed, with a mean error in a change of 0.70 eV, against a bar of 0.35 and 1.42 for predicting no change", "least_change_taken_as_resolved": "0.95 eV"}}}, "known_limit": "Our DFT code often warns that a k-mesh, which is shifted off Γ, lacks the crystal's symmetry. For 107 bulk crystals with that warning, the HSE06 gaps were within 0.1 eV of VASP's. Its effect on the slabs is untested.", "warnings": ["Nothing tests how far the two crystals would react in time, or whether this interface could be grown. Other faces, endings or oxygen contents can give very different values."], "substrate": {"formula": "SnS2", "space_group": "P-3m1", "lattice_lengths_A": [3.664, 3.664, 5.928], "face": "(0001)", "cells_in_the_ending": 1, "outer_planes_before_relaxing": "S, Sn at 1.5 Å, S at 2.9 Å", "on_the_relaxed_bare_face": "each element's outermost atom lies at a depth of 0.0 Å for S and 1.5 Å for Sn", "hse06_gap_eV": 2.28, "r2scan_rvv10_gap_without_spin_orbit_coupling_eV": 1.69, "spin_orbit_coupling_included": true, "bare_ionisation_energy_eV": 7.31, "bare_electron_affinity_eV": 5.03}, "film": {"formula": "Al2O3", "space_group": "R-3c", "lattice_lengths_A": [4.749, 4.749, 12.952], "face": "(0001)", "cells_in_the_ending": 1, "outer_planes_before_relaxing": "Al, O₃ at 0.8 Å, Al at 1.7 Å, Al at 2.2 Å", "on_the_relaxed_bare_face": "each element's outermost atom lies at a depth of 0.0 Å for Al and 0.1 Å for O", "note": "The lattice lengths are the unstrained crystal's, and the bare levels the strained film's.", "hse06_gap_eV": 8.2, "r2scan_rvv10_gap_without_spin_orbit_coupling_eV": 7.18, "spin_orbit_coupling_included": false, "bare_ionisation_energy_eV": 8.02, "bare_electron_affinity_eV": -0.18}, "fit": "4 cells of Al₂O₃(0001) on 7 of SnS₂(0001), with [11-20] along [5-4-10], in 81.4 Å² and 244 atoms; the film is strained by +2.1% and +2.1% in the plane and −0.9% along its normal", "values": {"valence_offset_eV": -0.16, "conduction_offset_eV": 5.75, "work_of_separation_J_per_m2": 0.38, "shortest_distance_across_A": 2.68, "interface_dipole_eV": 0.54, "alignment": "straddling (type I), with the lower conduction edge in SnS₂ and the higher valence edge in SnS₂"}, "standard_errors": {}, "definitions": {"valence_offset_eV": "The film's valence edge less the substrate's.", "conduction_offset_eV": "The film's conduction edge less the substrate's.", "work_of_separation_J_per_m2": "The energy to part the interface into two relaxed slabs, with the film still strained.", "shortest_distance_across_A": "The shortest distance between an atom of the substrate and one of the film.", "interface_dipole_eV": "How far joining raises the film's levels against the substrate's, from where a common vacuum level puts them."}, "search": ["the learned potential PET-MAD, with D3's dispersion, relaxed 32 placings, and has a work of separation of 0.56 J/m² for this one", "SnS₂ ends, before relaxing and in one cell of its face, in S, Sn at 1.5 Å, S at 2.9 Å", "Al₂O₃ ends, before relaxing and in one cell of its face, in Al, O₃ at 0.8 Å, Al at 1.7 Å, Al at 2.2 Å"], "other_endings": [], "bonding": "shortest distance across 2.68 Å (Al–S, the film's atom first); contacts within 1.17 times their covalent radii and 0.7 Å of both atoms' shortest: none", "structure": {"cell_A": [[-1.832, 9.519, 0.0], [-7.328, -6.346, 0.0], [0.0, 0.0, 51.84]], "symbols": "S Sn S S Sn S S Sn S S Sn S S Sn S S Sn S S Sn S S Sn S S Sn S S Sn S S Sn S S Sn S S Sn S S Sn S S Sn S S Sn S S Sn S S Sn S S Sn S S Sn S S Sn S S Sn S S Sn S S Sn S S Sn S S Sn S S Sn S S Sn S Al O O O Al Al O O O Al Al O O O Al Al O O O Al Al O O O Al Al O O O Al Al O O O Al Al O O O Al Al O O O Al Al O O O Al Al O O O Al Al O O O Al Al O O O Al Al O O O Al Al O O O Al Al O O O Al Al O O O Al Al O O O Al Al O O O Al Al O O O Al Al O O O Al Al O O O Al Al O O O Al Al O O O Al Al O O O Al Al O O O Al Al O O O Al Al O O O Al Al O O O Al Al O O O Al Al O O O Al Al O O O Al", "substrate_atoms": 84, "positions_from_the_learned_potential_A": [[-3.66, -2.11, 6.57], [-5.49, -3.17, 8.04], [-5.5, -1.05, 9.5], [-3.66, -2.12, 12.5], [-5.5, -3.17, 13.96], [-5.5, -1.06, 15.42], [-3.66, -2.12, 18.42], [-5.5, -3.17, 19.89], [-5.5, -1.06, 21.35], [-3.67, -2.13, 24.27], [-5.53, -3.12, 25.75], [-5.51, -1.06, 27.22], [-5.49, 1.06, 6.57], [-7.33, 0.0, 8.04], [-7.33, 2.12, 9.5], [-5.5, 1.06, 12.5], [-7.33, 0.0, 13.96], [-7.33, 2.12, 15.42], [-5.5, 1.06, 18.42], [-7.33, 0.0, 19.89], [-7.33, 2.12, 21.35], [-5.53, 1.15, 24.41], [-7.34, -0.04, 25.75], [-7.47, 2.17, 27.3], [-1.83, 1.06, 6.57], [-3.66, 0.0, 8.04], [-3.66, 2.12, 9.5], [-1.83, 1.06, 12.5], [-3.66, 0.0, 13.96], [-3.66, 2.12, 15.42], [-1.83, 1.06, 18.42], [-3.66, 0.0, 19.89], [-3.66, 2.12, 21.35], [-1.84, 1.09, 24.28], [-3.66, -0.03, 25.72], [-3.62, 1.98, 27.3], [-3.66, 4.23, 6.57], [-5.49, 3.18, 8.04], [-5.5, 5.29, 9.5], [-3.66, 4.23, 12.5], [-5.5, 3.17, 13.96], [-5.5, 5.29, 15.42], [-3.66, 4.23, 18.42], [-5.5, 3.17, 19.89], [-5.5, 5.29, 21.35], [-3.7, 4.17, 24.4], [-5.49, 3.18, 26.0], [-5.38, 5.41, 27.3], [-7.33, 4.23, 6.57], [-7.33, -6.34, 8.04], [-7.33, -4.23, 9.5], [-7.33, 4.23, 12.5], [0.0, 0.0, 13.96], [-7.33, -4.23, 15.42], [-7.33, 4.23, 18.42], [0.0, 0.0, 19.89], [-7.33, -4.23, 21.35], [-7.23, 4.24, 24.4], [-0.02, 0.03, 25.72], [-7.33, -4.19, 27.22], [-7.33, -2.11, 6.57], [-1.83, 3.18, 8.04], [-1.83, 5.29, 9.5], [-7.33, -2.12, 12.5], [-1.83, 3.17, 13.96], [-1.83, 5.29, 15.42], [-7.33, -2.12, 18.42], [-1.83, 3.17, 19.89], [-1.83, 5.29, 21.35], [-7.32, -2.11, 24.24], [-1.77, 3.2, 25.75], [-1.8, 5.29, 27.22], [-1.83, 7.41, 6.57], [-3.66, 6.35, 8.04], [-1.83, -1.05, 9.5], [-1.83, 7.4, 12.5], [-3.66, 6.35, 13.96], [-1.83, -1.06, 15.42], [-1.83, 7.4, 18.42], [-3.66, 6.35, 19.89], [-1.83, -1.06, 21.35], [-1.8, 7.42, 24.28], [-3.62, 6.38, 25.72], [-1.83, -1.05, 27.18], [-7.31, -2.09, 45.27], [-6.95, -3.75, 45.12], [-1.6, 4.77, 45.12], [-2.39, 2.22, 45.12], [-0.9, 1.61, 44.27], [-6.39, 0.55, 44.0], [-6.81, -5.24, 43.0], [-2.04, 0.63, 43.0], [-1.18, 3.08, 43.0], [-7.31, -2.1, 42.13], [-0.9, 1.61, 41.67], [-1.38, 4.74, 40.84], [-6.19, -1.13, 40.84], [-7.03, -3.55, 40.84], [-2.73, 3.72, 40.02], [-7.31, -2.1, 39.52], [-1.33, 3.24, 38.7], [-7.51, -0.42, 38.7], [-2.09, 0.41, 38.7], [-0.9, 1.61, 37.88], [-5.48, -4.21, 37.38], [-2.3, 2.09, 36.56], [-7.11, -3.77, 36.56], [-0.62, 0.15, 36.56], [-7.31, -2.1, 35.74], [-0.9, 1.61, 35.24], [-5.91, -2.58, 34.42], [-1.1, 3.28, 34.42], [-7.59, -0.64, 34.42], [-2.74, 3.72, 33.57], [-7.31, -2.09, 33.1], [-6.91, -3.72, 32.25], [-1.59, 4.71, 32.25], [-2.44, 2.26, 32.28], [-0.91, 1.59, 31.25], [-5.49, -4.23, 30.99], [-6.75, -5.23, 30.14], [-2.05, 0.57, 30.12], [-1.25, 3.11, 30.13], [-7.31, -2.1, 29.94], [-8.23, 2.66, 45.27], [-7.87, 1.01, 45.12], [-0.68, 0.01, 45.12], [-3.31, 6.98, 45.12], [-1.81, 6.37, 44.27], [-5.48, -4.21, 44.0], [-7.72, -0.48, 43.0], [-2.96, 5.39, 43.0], [-2.09, 7.84, 43.0], [-8.23, 2.66, 42.13], [-1.81, 6.37, 41.67], [-0.46, -0.02, 40.84], [-7.11, 3.63, 40.84], [-7.95, 1.21, 40.84], [-1.81, -1.04, 40.02], [-8.23, 2.66, 39.52], [-2.25, 8.0, 38.7], [-6.6, -5.18, 38.7], [-3.01, 5.17, 38.7], [-1.82, 6.37, 37.88], [-6.39, 0.55, 37.38], [-3.21, 6.85, 36.56], [-8.02, 0.99, 36.56], [-1.54, 4.91, 36.56], [-8.23, 2.66, 35.74], [-1.81, 6.37, 35.24], [-6.83, 2.18, 34.42], [-2.02, 8.04, 34.42], [-6.67, -5.4, 34.42], [-1.81, -1.04, 33.56], [-8.23, 2.66, 33.08], [-7.81, 1.03, 32.28], [-0.69, -0.06, 32.26], [-3.36, 7.02, 32.26], [-1.82, 6.38, 31.25], [-6.38, 0.55, 30.99], [-7.66, -0.43, 30.13], [-2.98, 5.33, 30.14], [-2.14, 7.88, 30.13], [-8.19, 2.64, 29.77], [-4.56, 5.84, 45.27], [-4.2, 4.18, 45.12], [-4.35, -3.16, 45.12], [-6.97, 3.81, 45.12], [-5.48, 3.19, 44.27], [-1.81, -1.04, 44.0], [-4.06, 2.69, 43.0], [-6.62, 2.21, 43.0], [-5.76, 4.67, 43.0], [-4.56, 5.84, 42.13], [-5.48, 3.19, 41.67], [-4.13, -3.2, 40.84], [-3.44, 6.81, 40.84], [-4.28, 4.38, 40.84], [-5.48, -4.21, 40.02], [-4.56, 5.84, 39.52], [-5.91, 4.83, 38.7], [-2.93, -2.01, 38.7], [-6.67, 2.0, 38.7], [-5.48, 3.19, 37.88], [-2.73, 3.72, 37.38], [-6.88, 3.68, 36.56], [-4.36, 4.16, 36.56], [-5.2, 1.74, 36.56], [-4.56, 5.84, 35.74], [-5.48, 3.19, 35.24], [-3.16, 5.35, 34.42], [-5.68, 4.87, 34.42], [-3.01, -2.23, 34.42], [-5.47, -4.21, 33.57], [-4.56, 5.84, 33.08], [-4.14, 4.21, 32.3], [-4.36, -3.22, 32.28], [-7.03, 3.84, 32.3], [-5.48, 3.19, 31.3], [-2.74, 3.74, 30.99], [-4.02, 2.75, 30.19], [-6.6, 2.15, 30.19], [-5.83, 4.68, 30.2], [-4.6, 5.81, 29.77], [-3.65, 1.08, 45.27], [-3.29, -0.58, 45.12], [-5.26, 1.6, 45.12], [-6.05, -0.95, 45.12], [-4.56, -1.57, 44.27], [-2.73, 3.72, 44.0], [-3.14, -2.07, 43.0], [-5.7, -2.55, 43.0], [-4.84, -0.09, 43.0], [-3.65, 1.08, 42.13], [-4.56, -1.57, 41.67], [-5.04, 1.56, 40.84], [-2.53, 2.05, 40.84], [-3.37, -0.38, 40.84], [-6.39, 0.55, 40.02], [-3.65, 1.08, 39.52], [-5.0, 0.07, 38.7], [-3.85, 2.75, 38.7], [-5.76, -2.76, 38.7], [-4.56, -1.57, 37.88], [-1.81, -1.04, 37.38], [-5.96, -1.08, 36.56], [-3.44, -0.6, 36.56], [-4.28, -3.02, 36.56], [-3.65, 1.08, 35.74], [-4.56, -1.57, 35.24], [-2.25, 0.59, 34.42], [-4.76, 0.11, 34.42], [-3.93, 2.53, 34.42], [-6.39, 0.56, 33.57], [-3.64, 1.07, 33.08], [-3.23, -0.56, 32.26], [-5.27, 1.52, 32.3], [-6.11, -0.93, 32.25], [-4.55, -1.57, 31.25], [-1.82, -1.04, 30.96], [-3.09, -2.05, 30.13], [-5.69, -2.62, 30.13], [-4.87, -0.04, 30.14], [-3.65, 1.12, 29.77]], "relaxed_positions_A": [[-3.66, -2.11, 6.57], [-5.49, -3.17, 8.04], [-5.5, -1.05, 9.5], [-3.66, -2.12, 12.5], [-5.5, -3.17, 13.96], [-5.5, -1.06, 15.42], [-3.66, -2.12, 18.42], [-5.5, -3.17, 19.89], [-5.5, -1.06, 21.35], [-3.67, -2.13, 24.31], [-5.52, -3.13, 25.82], [-5.5, -1.06, 27.27], [-5.49, 1.06, 6.57], [-7.33, 0.0, 8.04], [-7.33, 2.12, 9.5], [-5.5, 1.06, 12.5], [-7.33, 0.0, 13.96], [-7.33, 2.12, 15.42], [-5.5, 1.06, 18.42], [-7.33, 0.0, 19.89], [-7.33, 2.12, 21.35], [-5.54, 1.13, 24.42], [-7.33, -0.03, 25.82], [-7.44, 2.16, 27.31], [-1.83, 1.06, 6.57], [-3.66, 0.0, 8.04], [-3.66, 2.12, 9.5], [-1.83, 1.06, 12.5], [-3.66, 0.0, 13.96], [-3.66, 2.12, 15.42], [-1.83, 1.06, 18.42], [-3.66, 0.0, 19.89], [-3.66, 2.12, 21.35], [-1.84, 1.09, 24.31], [-3.67, -0.03, 25.76], [-3.63, 2.0, 27.31], [-3.66, 4.23, 6.57], [-5.49, 3.18, 8.04], [-5.5, 5.29, 9.5], [-3.66, 4.23, 12.5], [-5.5, 3.17, 13.96], [-5.5, 5.29, 15.42], [-3.66, 4.23, 18.42], [-5.5, 3.17, 19.89], [-5.5, 5.29, 21.35], [-3.69, 4.17, 24.42], [-5.49, 3.18, 25.97], [-5.4, 5.38, 27.31], [-7.33, 4.23, 6.57], [-7.33, -6.34, 8.04], [-7.33, -4.23, 9.5], [-7.33, 4.23, 12.5], [0.0, 0.0, 13.96], [-7.33, -4.23, 15.42], [-7.33, 4.23, 18.42], [0.0, 0.0, 19.89], [-7.33, -4.23, 21.35], [-7.25, 4.25, 24.42], [-0.03, 0.04, 25.76], [-7.32, -4.21, 27.27], [-7.33, -2.11, 6.57], [-1.83, 3.18, 8.04], [-1.83, 5.29, 9.5], [-7.33, -2.12, 12.5], [-1.83, 3.17, 13.96], [-1.83, 5.29, 15.42], [-7.33, -2.12, 18.42], [-1.83, 3.17, 19.89], [-1.83, 5.29, 21.35], [-7.32, -2.11, 24.3], [-1.78, 3.19, 25.82], [-1.82, 5.3, 27.27], [-1.83, 7.41, 6.57], [-3.66, 6.35, 8.04], [-1.83, -1.05, 9.5], [-1.83, 7.4, 12.5], [-3.66, 6.35, 13.96], [-1.83, -1.06, 15.42], [-1.83, 7.4, 18.42], [-3.66, 6.35, 19.89], [-1.83, -1.06, 21.35], [-1.79, 7.41, 24.31], [-3.62, 6.37, 25.76], [-1.82, -1.05, 27.22], [-7.31, -2.1, 45.26], [-6.95, -3.76, 45.11], [-1.6, 4.77, 45.11], [-2.39, 2.22, 45.11], [-0.9, 1.61, 44.26], [-6.4, 0.55, 43.99], [-6.81, -5.24, 43.0], [-2.04, 0.63, 42.99], [-1.18, 3.08, 43.0], [-7.31, -2.1, 42.13], [-0.9, 1.61, 41.66], [-1.38, 4.73, 40.83], [-6.19, -1.13, 40.83], [-7.03, -3.55, 40.83], [-2.73, 3.72, 40.02], [-7.31, -2.1, 39.51], [-1.33, 3.24, 38.69], [-7.51, -0.42, 38.69], [-2.1, 0.41, 38.69], [-0.9, 1.61, 37.88], [-5.48, -4.21, 37.37], [-2.3, 2.09, 36.55], [-7.11, -3.77, 36.55], [-0.62, 0.15, 36.55], [-7.31, -2.1, 35.74], [-0.9, 1.61, 35.23], [-5.91, -2.58, 34.41], [-1.1, 3.28, 34.41], [-7.59, -0.64, 34.41], [-2.75, 3.7, 33.59], [-7.31, -2.1, 33.17], [-6.93, -3.67, 32.2], [-1.54, 4.7, 32.2], [-2.45, 2.25, 32.27], [-0.92, 1.59, 31.23], [-5.48, -4.22, 30.98], [-6.75, -5.23, 30.13], [-2.05, 0.56, 30.11], [-1.25, 3.11, 30.13], [-7.31, -2.1, 30.42], [-8.23, 2.66, 45.26], [-7.87, 1.0, 45.11], [-0.69, 0.01, 45.11], [-3.31, 6.98, 45.11], [-1.82, 6.36, 44.26], [-5.48, -4.21, 43.99], [-7.73, -0.48, 43.0], [-2.96, 5.39, 42.99], [-2.09, 7.84, 43.0], [-8.23, 2.66, 42.13], [-1.82, 6.36, 41.66], [-0.47, -0.03, 40.83], [-7.11, 3.63, 40.83], [-7.95, 1.21, 40.83], [-1.82, -1.04, 40.02], [-8.23, 2.66, 39.51], [-2.25, 8.0, 38.69], [-6.6, -5.18, 38.69], [-3.01, 5.17, 38.69], [-1.82, 6.36, 37.88], [-6.4, 0.55, 37.37], [-3.21, 6.85, 36.55], [-8.03, 0.99, 36.55], [-1.54, 4.91, 36.55], [-8.23, 2.66, 35.74], [-1.82, 6.37, 35.23], [-6.83, 2.18, 34.41], [-2.02, 8.04, 34.41], [-6.68, -5.4, 34.41], [-1.82, -1.04, 33.58], [-8.24, 2.67, 33.1], [-7.81, 1.04, 32.27], [-0.69, -0.05, 32.25], [-3.36, 7.01, 32.25], [-1.82, 6.39, 31.23], [-6.39, 0.56, 30.98], [-7.67, -0.43, 30.13], [-2.98, 5.33, 30.13], [-2.15, 7.89, 30.11], [-8.19, 2.65, 29.84], [-4.56, 5.84, 45.26], [-4.2, 4.18, 45.11], [-4.35, -3.17, 45.11], [-6.97, 3.8, 45.11], [-5.48, 3.19, 44.26], [-1.82, -1.04, 43.99], [-4.06, 2.69, 43.0], [-6.62, 2.21, 42.99], [-5.76, 4.67, 43.0], [-4.57, 5.84, 42.13], [-5.48, 3.19, 41.66], [-4.13, -3.2, 40.83], [-3.45, 6.8, 40.83], [-4.29, 4.38, 40.83], [-5.48, -4.21, 40.02], [-4.56, 5.84, 39.51], [-5.91, 4.82, 38.69], [-2.94, -2.01, 38.69], [-6.68, 2.0, 38.69], [-5.48, 3.19, 37.88], [-2.73, 3.72, 37.37], [-6.88, 3.68, 36.55], [-4.36, 4.16, 36.55], [-5.2, 1.74, 36.55], [-4.56, 5.84, 35.74], [-5.48, 3.19, 35.23], [-3.17, 5.35, 34.41], [-5.68, 4.87, 34.41], [-3.01, -2.23, 34.41], [-5.46, -4.22, 33.59], [-4.56, 5.85, 33.1], [-4.13, 4.21, 32.28], [-4.35, -3.23, 32.27], [-7.04, 3.85, 32.28], [-5.48, 3.19, 31.3], [-2.74, 3.72, 30.98], [-4.03, 2.75, 30.18], [-6.59, 2.16, 30.18], [-5.82, 4.67, 30.18], [-4.6, 5.82, 29.85], [-3.65, 1.08, 45.26], [-3.29, -0.58, 45.11], [-5.27, 1.59, 45.11], [-6.06, -0.95, 45.11], [-4.56, -1.57, 44.26], [-2.73, 3.72, 43.99], [-3.15, -2.07, 43.0], [-5.71, -2.55, 42.99], [-4.84, -0.09, 43.0], [-3.65, 1.08, 42.13], [-4.56, -1.57, 41.66], [-5.05, 1.56, 40.83], [-2.53, 2.04, 40.83], [-3.37, -0.38, 40.83], [-6.4, 0.55, 40.02], [-3.65, 1.08, 39.51], [-5.0, 0.06, 38.69], [-3.85, 2.75, 38.69], [-5.76, -2.76, 38.69], [-4.57, -1.57, 37.88], [-1.82, -1.04, 37.37], [-5.96, -1.08, 36.55], [-3.45, -0.6, 36.55], [-4.29, -3.02, 36.55], [-3.65, 1.08, 35.74], [-4.56, -1.57, 35.23], [-2.25, 0.59, 34.41], [-4.77, 0.11, 34.41], [-3.93, 2.53, 34.41], [-6.4, 0.57, 33.59], [-3.64, 1.07, 33.1], [-3.23, -0.56, 32.25], [-5.27, 1.51, 32.28], [-6.14, -0.98, 32.2], [-4.54, -1.58, 31.23], [-1.82, -1.04, 30.97], [-3.08, -2.04, 30.11], [-5.69, -2.62, 30.13], [-4.88, -0.04, 30.13], [-3.65, 1.12, 29.84]], "largest_force_eV_per_A": 0.073}, "run_times": ["structure search with the learned potential PET-MAD and D3 (244 atoms): 544 s on 16 vCPUs (Intel Xeon).", "r²SCAN+rVV10 potentials and edges of a bulk crystal in our DFT code, 2 runs (3 to 10 atoms): 4 to 8 s each on 16 vCPUs (AMD EPYC).", "HSE06 band edges of a bulk crystal in our DFT code, 2 runs (3 to 10 atoms): 7 to 20 s each on 16 vCPUs (Intel Xeon).", "r²SCAN+rVV10 relaxation of a slab in our DFT code, 3 runs (84 to 244 atoms): 20 to 506 s each on 16 vCPUs (AMD EPYC).", "r²SCAN+rVV10 single point of a slab in our DFT code (244 atoms): 357 s on 60 vCPUs (AMD EPYC).", "r²SCAN+rVV10 single point of a slab in our DFT code, 2 runs (84 to 160 atoms): 55 to 89 s each on 16 vCPUs (AMD EPYC, Intel Xeon)."]}